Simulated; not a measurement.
{"series": "Adsorption of the hydrides of Si, P, S and Cl on hydroxylated rutile SnO₂(110), with 4.7 terminal OH and 4.7 bridging OH per nm², beyond DFT", "what_changes": "the element", "about": "These values are gathered from the members' own records, and the series may have further members that aren't given here. A pair of members is compared in the methods that have both. The methods disagree on it if two put it in opposite orders, each by more than any stated margin, and it's otherwise too close to tell if one is within that margin. Signs are counted likewise. A percentage is null where the mean size is within the margin. Agreement between methods doesn't show that they're right.", "quantities": [{"quantity": "adsorption energy, in eV", "methods_and_checks": ["Plane-wave PAW DFT, with one adsorbate in a periodic slab's cell. A learned potential proposed the poses, r²SCAN+rVV10 relaxed the best, and the other functionals took its lowest structure, which they relaxed again on metals and left as it was elsewhere, so another form may be lower in them. Each value is for the lowest structure found in which the adsorbate stays whole, counted from the clean slab and the free adsorbate, and is negative for binding. A member that reacted in every start, or in effect in its lowest structure, is missing. Reactions weren't searched for and no barrier was calculated, so a member with no remark on a lower product may be only metastable too. Members can also differ in their cell, as each one's coverage shows, and unlike surfaces in their slab's thickness and in how fully they're ended. The methods beyond DFT are single points on r²SCAN+rVV10's structures. The RPA takes the whole slab and PBEsol's orbitals, and rSE adds renormalised single excitations. A CCSD(T)-corrected value is RPA+rSE's on the slab, or failing that r²SCAN+rVV10's, plus CCSD(T)'s difference from it on a capped cluster."], "members": [{"member": "SiH4", "note": "0.8 per nm²; no bond to the surface; in r²SCAN+rVV10 its class is unchecked against measurements; in RPA+rSE its class is unchecked against measurements", "RPA+rSE": -0.24, "RPA": -0.15, "r²SCAN+rVV10": -0.25, "rev-vdW-DF2": -0.21, "RPBE-D3": -0.22, "HSE06-D3": -0.31, "ωB97M-V": -0.27}, {"member": "H2S", "note": "0.8 per nm²; hydrogen-bonded; in r²SCAN+rVV10 its class is unchecked against measurements; in RPA+rSE its class is unchecked against measurements", "RPA+rSE": -0.36, "RPA": -0.22, "r²SCAN+rVV10": -0.37, "rev-vdW-DF2": -0.36, "RPBE-D3": -0.35, "HSE06-D3": -0.42, "ωB97M-V": -0.32}, {"member": "HCl", "note": "0.8 per nm²; hydrogen-bonded; the search also met a lower product of a reaction, at -0.81 eV in r²SCAN+rVV10; in r²SCAN+rVV10 its class is unchecked against measurements; in RPA+rSE its class is unchecked against measurements", "RPA+rSE": -0.36, "RPA": -0.26, "r²SCAN+rVV10": -0.54, "rev-vdW-DF2": -0.47, "RPBE-D3": -0.41, "HSE06-D3": -0.55, "ωB97M-V": -0.4}], "agreement": {"margin": 0.05, "all methods": {"on_each_member's_sign": {"agree": 3, "disagree": 0}, "on_each_pair's_order": {"agree": 1, "disagree": 0, "too_close_to_tell": 2}}, "RPA against RPA+rSE": {"on_each_member's_sign": {"agree": 3, "disagree": 0}, "on_each_pair's_order": {"agree": 2, "disagree": 0, "too_close_to_tell": 1}, "mean_difference": 0.11, "mean_absolute_difference_as_percent_of_the_mean_size": 34.4, "mean_absolute_difference_in_changes_between_members_as_percent_of_their_mean_size": 41.7}, "r²SCAN+rVV10 against RPA+rSE": {"on_each_member's_sign": {"agree": 3, "disagree": 0}, "on_each_pair's_order": {"agree": 2, "disagree": 0, "too_close_to_tell": 1}, "mean_difference": -0.0667, "mean_absolute_difference_as_percent_of_the_mean_size": 20.8, "mean_absolute_difference_in_changes_between_members_as_percent_of_their_mean_size": 141.7}, "rev-vdW-DF2 against RPA+rSE": {"on_each_member's_sign": {"agree": 3, "disagree": 0}, "on_each_pair's_order": {"agree": 2, "disagree": 0, "too_close_to_tell": 1}, "mean_difference": -0.0267, "mean_absolute_difference_as_percent_of_the_mean_size": 14.6, "mean_absolute_difference_in_changes_between_members_as_percent_of_their_mean_size": 116.7}, "RPBE-D3 against RPA+rSE": {"on_each_member's_sign": {"agree": 3, "disagree": 0}, "on_each_pair's_order": {"agree": 2, "disagree": 0, "too_close_to_tell": 1}, "mean_difference": -0.00667, "mean_absolute_difference_as_percent_of_the_mean_size": 8.3, "mean_absolute_difference_in_changes_between_members_as_percent_of_their_mean_size": 58.3}, "HSE06-D3 against RPA+rSE": {"on_each_member's_sign": {"agree": 3, "disagree": 0}, "on_each_pair's_order": {"agree": 2, "disagree": 0, "too_close_to_tell": 1}, "mean_difference": -0.107, "mean_absolute_difference_as_percent_of_the_mean_size": 33.3, "mean_absolute_difference_in_changes_between_members_as_percent_of_their_mean_size": 108.3}, "ωB97M-V against RPA+rSE": {"on_each_member's_sign": {"agree": 3, "disagree": 0}, "on_each_pair's_order": {"agree": 1, "disagree": 0, "too_close_to_tell": 2}, "mean_difference": -0.01, "mean_absolute_difference_as_percent_of_the_mean_size": 11.5, "mean_absolute_difference_in_changes_between_members_as_percent_of_their_mean_size": 66.7}}}]}